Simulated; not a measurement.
{"series": "Ti clusters on bare Si(100), with buckled dimers (p(2×2))", "what_changes": "the number of atoms", "about": "These values are gathered from the members' own records, and the series may have further members that aren't given here. A pair of members is compared in the methods that have both. The methods disagree on it if two put it in opposite orders, each by more than any stated margin, and it's otherwise too close to tell if one is within that margin. Signs are counted likewise. A percentage is null where the mean size is within the margin. Agreement between methods doesn't show that they're right.", "quantities": [{"quantity": "binding of the last atom, against a lone adatom, in eV", "methods_and_checks": ["Slab DFT in our DFT code, on the lowest flat and heaped clusters that a search with learned potentials and DFT found. Each semilocal method relaxed those, and any hybrid's or VASP's values are single points. A positive binding is a gain. One that breaks or much stretches a bond of the slab counts as reacted, and is used only where no other was found, or where most clusters react. A cluster is heaped if an atom sits on top of others, or stands over 1.2 Å above one and clearly further from the slab, so an upright one counts. Any other is called flat, and can be tilted, puckered or even three-dimensional. Either may be a saddle. This method missed our own marks against measurements. In r²SCAN+rVV10, dimers' binding on metals had a median error of 47% (0.09 eV; always guessing the measured median gives 34%), too strong in 6 of 14, with the right sign in 10 of 11 changes over 0.1 eV. Lone atoms' binding, nearly all on metals, had a median error of 26% (0.53 eV; always guessing the measured median gives 15%), too strong in 21 of 26, with the right sign in 48 of 62 changes over 0.1 eV. Whether the flat cluster of six is the lower gave the observed wetting in 50 of 59 pairs, and wrongly said 'wets' in 9 and 'does not wet' in 0, while guessing that metals alone are wetted gets 50. No nitride, silica or passivated face was among these. The search can miss a form's lowest cluster, and the slab, its mesh or a sheet's cell can be too small. A search of twice the effort from another seed, on 25 random pairs whose surface mostly stays intact, ended over 0.1 eV lower for 8 of 129 structures and as much higher for 1 (by at most 1.2 eV, or 11% of that one's binding against free atoms). It found 6 forms that the first hadn't, and missed 3. With a denser mesh (and a metal one layer thicker) or a wider sheet, the binding per atom of 12 clusters of four against free atoms moved by at most 0.09 eV (2%). Heaped less flat moved by at most 0.11 eV (10% of its mean size), but for one case whose new search missed the lowest heap, by 2.0 eV."], "members": [{"member": "2 atoms", "note": "Its flat form's atoms differ in height by 1.3 Å, so that form isn't a level layer. A reacted structure lies 0.8 eV lower in r²SCAN+rVV10. Its own record lists doubts.", "r²SCAN+rVV10": -0.82, "PBEsol": -0.95, "rev-vdW-DF2": -1.0, "HSE06+D3(BJ)": -0.24}, {"member": "3 atoms", "note": "Its flat form's atoms differ in height by 1.9 Å, so that form isn't a level layer. A reacted structure lies 0.9 eV lower in r²SCAN+rVV10. Its own record lists doubts.", "r²SCAN+rVV10": -0.1, "PBEsol": 0.24, "rev-vdW-DF2": 0.4}, {"member": "4 atoms", "note": "Its flat form's atoms differ in height by 1.9 Å, so that form isn't a level layer. Its own record lists doubts.", "r²SCAN+rVV10": 0.42, "rev-vdW-DF2": 0.5}, {"member": "5 atoms", "note": "Its flat form's atoms differ in height by 1.9 Å, so that form isn't a level layer. A reacted structure lies 0.6 eV lower in r²SCAN+rVV10. Its own record lists doubts.", "r²SCAN+rVV10": -0.27, "rev-vdW-DF2": -0.35}, {"member": "6 atoms", "note": "Its flat form's atoms differ in height by 2.0 Å, so that form isn't a level layer. A reacted structure lies 0.4 eV lower in r²SCAN+rVV10. Its own record lists doubts.", "r²SCAN+rVV10": -0.15, "PBEsol": 0.06, "rev-vdW-DF2": -0.16}], "agreement": {"margin": 0.05, "all methods": {"on_each_member's_sign": {"agree": 3, "disagree": 2}, "on_each_pair's_order": {"agree": 9, "disagree": 0, "too_close_to_tell": 1}}, "rev-vdW-DF2 against r²SCAN+rVV10": {"on_each_member's_sign": {"agree": 4, "disagree": 1}, "on_each_pair's_order": {"agree": 9, "disagree": 0, "too_close_to_tell": 1}, "mean_difference": 0.062, "mean_absolute_difference_as_percent_of_the_mean_size": 48.3, "mean_absolute_difference_in_changes_between_members_as_percent_of_their_mean_size": 57.4}, "PBEsol against r²SCAN+rVV10": {"on_each_member's_sign": {"agree": 1, "disagree": 2}, "on_each_pair's_order": {"agree": 2, "disagree": 0, "too_close_to_tell": 1}, "mean_difference": 0.14, "mean_absolute_difference_as_percent_of_the_mean_size": 63.6, "mean_absolute_difference_in_changes_between_members_as_percent_of_their_mean_size": 65.3}}}, {"quantity": "energy per atom over the bulk metal, in eV", "methods_and_checks": ["Slab DFT in our DFT code, on the lowest flat and heaped clusters that a search with learned potentials and DFT found. Each semilocal method relaxed those, and any hybrid's or VASP's values are single points. A positive binding is a gain. One that breaks or much stretches a bond of the slab counts as reacted, and is used only where no other was found, or where most clusters react. A cluster is heaped if an atom sits on top of others, or stands over 1.2 Å above one and clearly further from the slab, so an upright one counts. Any other is called flat, and can be tilted, puckered or even three-dimensional. Either may be a saddle. This method missed our own marks against measurements. In r²SCAN+rVV10, dimers' binding on metals had a median error of 47% (0.09 eV; always guessing the measured median gives 34%), too strong in 6 of 14, with the right sign in 10 of 11 changes over 0.1 eV. Lone atoms' binding, nearly all on metals, had a median error of 26% (0.53 eV; always guessing the measured median gives 15%), too strong in 21 of 26, with the right sign in 48 of 62 changes over 0.1 eV. Whether the flat cluster of six is the lower gave the observed wetting in 50 of 59 pairs, and wrongly said 'wets' in 9 and 'does not wet' in 0, while guessing that metals alone are wetted gets 50. No nitride, silica or passivated face was among these. The search can miss a form's lowest cluster, and the slab, its mesh or a sheet's cell can be too small. A search of twice the effort from another seed, on 25 random pairs whose surface mostly stays intact, ended over 0.1 eV lower for 8 of 129 structures and as much higher for 1 (by at most 1.2 eV, or 11% of that one's binding against free atoms). It found 6 forms that the first hadn't, and missed 3. With a denser mesh (and a metal one layer thicker) or a wider sheet, the binding per atom of 12 clusters of four against free atoms moved by at most 0.09 eV (2%). Heaped less flat moved by at most 0.11 eV (10% of its mean size), but for one case whose new search missed the lowest heap, by 2.0 eV."], "members": [{"member": "2 atoms", "note": "Its flat form's atoms differ in height by 1.3 Å, so that form isn't a level layer. A reacted structure lies 0.8 eV lower in r²SCAN+rVV10. Its own record lists doubts.", "r²SCAN+rVV10": 0.2, "PBEsol": 0.32, "rev-vdW-DF2": 0.47}, {"member": "3 atoms", "note": "Its flat form's atoms differ in height by 1.9 Å, so that form isn't a level layer. A reacted structure lies 0.9 eV lower in r²SCAN+rVV10. Its own record lists doubts.", "r²SCAN+rVV10": 0.09, "PBEsol": 0.08, "rev-vdW-DF2": 0.17}, {"member": "4 atoms", "note": "Its flat form's atoms differ in height by 1.9 Å, so that form isn't a level layer. Its own record lists doubts.", "r²SCAN+rVV10": -0.09, "rev-vdW-DF2": -0.01}, {"member": "5 atoms", "note": "Its flat form's atoms differ in height by 1.9 Å, so that form isn't a level layer. A reacted structure lies 0.6 eV lower in r²SCAN+rVV10. Its own record lists doubts.", "r²SCAN+rVV10": -0.06, "PBEsol": -0.03, "rev-vdW-DF2": 0.06}, {"member": "6 atoms", "note": "Its flat form's atoms differ in height by 2.0 Å, so that form isn't a level layer. A reacted structure lies 0.4 eV lower in r²SCAN+rVV10. Its own record lists doubts.", "r²SCAN+rVV10": -0.06, "PBEsol": -0.06, "rev-vdW-DF2": 0.07}], "agreement": {"margin": 0.04, "all methods": {"on_each_member's_sign": {"agree": 2, "disagree": 2, "too_close_to_tell": 1}, "on_each_pair's_order": {"agree": 7, "disagree": 0, "too_close_to_tell": 3}}, "rev-vdW-DF2 against r²SCAN+rVV10": {"on_each_member's_sign": {"agree": 2, "disagree": 2, "too_close_to_tell": 1}, "on_each_pair's_order": {"agree": 7, "disagree": 0, "too_close_to_tell": 3}, "mean_difference": 0.136, "mean_absolute_difference_as_percent_of_the_mean_size": 136.0, "mean_absolute_difference_in_changes_between_members_as_percent_of_their_mean_size": 58.9}, "PBEsol against r²SCAN+rVV10": {"on_each_member's_sign": {"agree": 3, "disagree": 0, "too_close_to_tell": 1}, "on_each_pair's_order": {"agree": 5, "disagree": 0, "too_close_to_tell": 1}, "mean_difference": 0.035, "mean_absolute_difference_as_percent_of_the_mean_size": 39.0, "mean_absolute_difference_in_changes_between_members_as_percent_of_their_mean_size": 45.2}}}, {"quantity": "heaped less flat, for the whole cluster (positive if flat is lower), in eV", "methods_and_checks": ["Slab DFT in our DFT code, on the lowest flat and heaped clusters that a search with learned potentials and DFT found. Each semilocal method relaxed those, and any hybrid's or VASP's values are single points. A positive binding is a gain. One that breaks or much stretches a bond of the slab counts as reacted, and is used only where no other was found, or where most clusters react. A cluster is heaped if an atom sits on top of others, or stands over 1.2 Å above one and clearly further from the slab, so an upright one counts. Any other is called flat, and can be tilted, puckered or even three-dimensional. Either may be a saddle. This method missed our own marks against measurements. In r²SCAN+rVV10, dimers' binding on metals had a median error of 47% (0.09 eV; always guessing the measured median gives 34%), too strong in 6 of 14, with the right sign in 10 of 11 changes over 0.1 eV. Lone atoms' binding, nearly all on metals, had a median error of 26% (0.53 eV; always guessing the measured median gives 15%), too strong in 21 of 26, with the right sign in 48 of 62 changes over 0.1 eV. Whether the flat cluster of six is the lower gave the observed wetting in 50 of 59 pairs, and wrongly said 'wets' in 9 and 'does not wet' in 0, while guessing that metals alone are wetted gets 50. No nitride, silica or passivated face was among these. The search can miss a form's lowest cluster, and the slab, its mesh or a sheet's cell can be too small. A search of twice the effort from another seed, on 25 random pairs whose surface mostly stays intact, ended over 0.1 eV lower for 8 of 129 structures and as much higher for 1 (by at most 1.2 eV, or 11% of that one's binding against free atoms). It found 6 forms that the first hadn't, and missed 3. With a denser mesh (and a metal one layer thicker) or a wider sheet, the binding per atom of 12 clusters of four against free atoms moved by at most 0.09 eV (2%). Heaped less flat moved by at most 0.11 eV (10% of its mean size), but for one case whose new search missed the lowest heap, by 2.0 eV."], "members": [{"member": "3 atoms", "note": "Its flat form's atoms differ in height by 1.9 Å, so that form isn't a level layer. A reacted structure lies 0.9 eV lower in r²SCAN+rVV10. Its own record lists doubts.", "r²SCAN+rVV10": 1.05, "PBEsol": 1.56, "rev-vdW-DF2": 1.5}, {"member": "5 atoms", "note": "Its flat form's atoms differ in height by 1.9 Å, so that form isn't a level layer. A reacted structure lies 0.6 eV lower in r²SCAN+rVV10. Its own record lists doubts.", "r²SCAN+rVV10": 0.87, "PBEsol": 0.93, "rev-vdW-DF2": 0.85}, {"member": "6 atoms", "note": "Its flat form's atoms differ in height by 2.0 Å, so that form isn't a level layer. A reacted structure lies 0.4 eV lower in r²SCAN+rVV10. Its own record lists doubts.", "r²SCAN+rVV10": 1.27, "rev-vdW-DF2": 1.15, "HSE06+D3(BJ)": 0.98}], "agreement": {"margin": 0.05, "all methods": {"on_each_member's_sign": {"agree": 3, "disagree": 0}, "on_each_pair's_order": {"agree": 2, "disagree": 1}}, "rev-vdW-DF2 against r²SCAN+rVV10": {"on_each_member's_sign": {"agree": 3, "disagree": 0}, "on_each_pair's_order": {"agree": 2, "disagree": 1}, "mean_difference": 0.103, "mean_absolute_difference_as_percent_of_the_mean_size": 18.5, "mean_absolute_difference_in_changes_between_members_as_percent_of_their_mean_size": 142.5}, "PBEsol against r²SCAN+rVV10": {"on_each_member's_sign": {"agree": 2, "disagree": 0}, "on_each_pair's_order": {"agree": 1, "disagree": 0}, "mean_difference": 0.285, "mean_absolute_difference_as_percent_of_the_mean_size": 29.7, "mean_absolute_difference_in_changes_between_members_as_percent_of_their_mean_size": 250.0}}}]}